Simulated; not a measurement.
{"material": "Pnma MoGe₂(101) on F-43m NbFeSb(110)", "family": "metals on semiconductors and insulators", "design": {"substrate": "NbFeSb", "film": "MoGe2", "fit": 1}, "method": "One abrupt interface between two stoichiometric slabs in vacuum, at 0 K, with the film strained to the substrate. Each crystal was relaxed beforehand in r²SCAN+rVV10 in VASP. The learned potential PET-MAD ranked its faces and endings, and with D3 chose the arrangement, and but for a ferromagnet set the film's thinning and inner displacements and each slab's far face, which DFT holds as they are. r²SCAN+rVV10 in our DFT code (PAW, 480 eV, dipole correction) relaxed up to 6 Å on each side of the interface, and the same atoms of each slab alone, for up to three pairs of endings. The values are those of the pair with the highest work of separation less what its two cuts cost in the potential. Band edges are those of the unstrained bulk crystals in HSE06, plus any spin–orbit shift from r²SCAN in VASP, lined up by the atoms' potentials in each slab's middle, and followed to the interface along any field there.", "check_against_measurements": {"summary": "The barriers were compared with published measurements on 249 pairs, whatever face was measured and with a pair's two barriers related by its measured gap, and were 0.45 eV off for electrons and 0.53 for holes (root mean square), with the largest misses on wide gaps. Their differences between two substrates under one metal beat predicting none, though for electrons only narrowly without the gaps of over 5 eV, but those between two metals on one substrate didn't: they were 0.44 eV off against 0.38, though 70% of those measured at 0.2 eV or more had the right sign. The works were compared with those of 62 pairs, mostly from liquid drops on ceramics or glass and then raised by 28% (the median by which the solid metals' calculated surface energies exceed their liquids' measured surface tensions), and were 0.76 J/m² too high on average, most of all on nitrides, SiC and diamond, and their differences were worse than predicting none (1.04 against 0.54 J/m²). The dipole is unchecked. Where two metals' barriers were calculated to differ by 0.65 eV or more, the measured difference was typically a third of that, so a ranking of metals is the calculation's, and may not hold in real contacts. The 25 electron barriers that were calculated at 0.6 eV or less, with 1.5 eV or more for holes, were 0.5 eV too low on average. About a fifth of the library was added after this comparison: most of its magnets, ordered alloys and semimetals, every crystal of over 24 atoms, and those with Pr, Nd or a noble gas. Eleven electron barriers with those metals, seven of them Cr's, were then 0.77 eV off, or 0.43 without Cr on BN, which was 2.2 eV too low. Three more were stopped unfinished.", "properties": {"electron barrier": {"bar": "missed, with an error in a change of substrate of 0.63 eV, against a bar of 0.40 and 1.31 for predicting no change", "least_change_taken_as_resolved": "0.65 eV"}, "hole barrier": {"bar": "missed, with an error in a change of substrate of 0.80 eV, against a bar of 0.40 and 1.71 for predicting no change", "least_change_taken_as_resolved": "0.8 eV"}}, "failed": {"a barrier's change between two metals on one substrate": "an error of 0.44 eV, against a bar of 0.40 and 0.38 for predicting no change", "work of separation": "an error in a change of 1.04 J/m², against a bar of 0.45 and 0.54 for predicting no change"}}, "known_limit": "Against measurements of liquid metals on crystals with a gap, this method's works of separation did worse than predicting no change. They are those of ideal, clean faces, and can be many times the measured ones, above all on diamond, SiC and nitrides. Where a line on other endings gives only their values, their warnings weren't printed. Such an ending may have a field, charge in its bands, next to no gap or rearranged atoms, as about half of those in a test of junctions did. Our DFT code often warns that a k-mesh, which is shifted off Γ, lacks the crystal's symmetry. For 107 bulk crystals with that warning, the HSE06 gaps were within 0.1 eV of VASP's. Its effect on the slabs is untested.", "warnings": ["Nothing tests whether the two crystals would react, or whether this interface could be grown. Other faces, endings or oxygen contents can give very different values."], "caution": "Some of these results are doubtful; see the notes after them.", "substrate": {"formula": "NbFeSb", "space_group": "F-43m", "lattice_lengths_A": [5.91, 5.91, 5.91], "face": "(110)", "cells_in_the_ending": 1, "outer_planes_before_relaxing": "NbFeSb, NbFeSb at 2.1 Å", "hse06_gap_eV": 1.26, "spin_orbit_coupling_included": true, "bare_ionisation_energy_eV": 4.71, "bare_electron_affinity_eV": 3.45}, "film": {"formula": "MoGe2", "space_group": "Pnma", "lattice_lengths_A": [6.334, 3.451, 8.56], "face": "(101)", "cells_in_the_ending": 1, "outer_planes_before_relaxing": "Ge, MoGe at 0.6 Å, MoGe at 1.4 Å, Ge at 2.0 Å", "bare_work_function_eV": 4.63}, "fit": "2 cells of MoGe₂(101) on 3 of NbFeSb(110), with [010] along [1-1-2], in 74.1 Å² and 171 atoms; the film is strained by +4.9% and −3.9% in the plane and −0.3% along its normal", "values": {"electron_barrier_eV": 0.43, "hole_barrier_eV": 0.83, "work_of_separation_J_per_m2": 2.92, "shortest_distance_across_A": 2.53, "interface_dipole_eV": 0.75}, "standard_errors": {"work_of_separation_J_per_m2": 0.02, "electron_barrier_eV": 0.14, "hole_barrier_eV": 0.14, "interface_dipole_eV": 0.08, "shortest_distance_across_A": 0.14}, "definitions": {"electron_barrier_eV": "The substrate's conduction edge less the Fermi level.", "hole_barrier_eV": "The Fermi level less the substrate's valence edge.", "work_of_separation_J_per_m2": "The energy to part the interface into two relaxed slabs, with the film still strained.", "shortest_distance_across_A": "The shortest distance between an atom of the substrate and one of the film.", "interface_dipole_eV": "How far joining raises the film's levels against the substrate's, from where a common vacuum level puts them.", "standard_errors": "Rough allowances for tied endings, a field in a slab or charge in r²SCAN's bands. They aren't statistical, and leave out the method's own error."}, "search": ["the learned potential PET-MAD, with D3's dispersion, relaxed 48 placings of 3 pairs of endings, and has a work of separation of 2.75 J/m² for this one", "NbFeSb ends, before relaxing and in one cell of its face, in NbFeSb, NbFeSb at 2.1 Å", "MoGe₂ ends, before relaxing and in one cell of its face, in Ge, MoGe at 0.6 Å, MoGe at 1.4 Å, Ge at 2.0 Å"], "other_endings": ["in the same DFT with MoGe₂ ending in Ge, MoGe at 0.5 Å, MoGe at 1.3 Å, Ge at 1.8 Å, which ranks 0.05 J/m² behind: electron barrier 0.72 eV, hole barrier 0.54 eV, dipole +0.59 eV and work of separation 2.88 J/m²", "in the same DFT with MoGe₂ ending in MoGe, Ge at 0.6 Å, Ge at 1.3 Å, MoGe at 1.8 Å, which ranks 0.10 J/m² behind: electron barrier 0.49 eV, hole barrier 0.76 eV, dipole +0.58 eV and work of separation 2.66 J/m²", "another pair of endings ties with the first, in this ranking or in the potential's alone, so its values could have come first"], "bonding": "shortest distance across 2.53 Å (Ge–Fe, the film's atom first); contacts within 1.17 times their covalent radii and 0.7 Å of both atoms' shortest: Ge–Fe 5.4 per nm² at 2.53–2.74 Å, Mo–Fe 2.7 per nm² at 2.53–2.98 Å, Ge–Sb 2.7 per nm² at 2.54–2.94 Å, Ge–Nb 8.1 per nm² at 2.56–3.09 Å, Mo–Sb 2.7 per nm² at 2.61–3.22 Å, Mo–Nb 5.4 per nm² at 2.92–3.18 Å", "structure": {"cell_A": [[4.179, 5.91, 0.0], [-8.358, 5.91, 0.0], [0.0, 0.0, 50.4]], "symbols": "Nb Fe Sb Nb Fe Sb Nb Fe Sb Nb Fe Sb Nb Fe Sb Nb Fe Sb Nb Fe Sb Nb Fe Sb Nb Fe Sb Nb Fe Sb Nb Fe Sb Nb Fe Sb Nb Fe Sb Nb Fe Sb Nb Fe Sb Nb Fe Sb Nb Fe Sb Nb Fe Sb Nb Fe Sb Nb Fe Sb Nb Fe Sb Nb Fe Sb Nb Fe Sb Nb Fe Sb Nb Fe Sb Nb Fe Sb Nb Fe Sb Nb Fe Sb Nb Fe Sb Nb Fe Sb Nb Fe Sb Nb Fe Sb Nb Fe Sb Ge Ge Mo Mo Ge Ge Ge Mo Ge Ge Mo Ge Ge Ge Mo Mo Ge Ge Ge Mo Ge Ge Mo Ge Ge Ge Mo Mo Ge Ge Ge Mo Ge Ge Mo Ge Ge Ge Mo Mo Ge Ge Ge Mo Ge Ge Mo Ge Ge Ge Mo Mo Ge Ge Ge Mo Ge Ge Mo Ge Ge Ge Mo Mo Ge Ge Ge Mo Ge Ge Mo Ge", "substrate_atoms": 99, "positions_from_the_learned_potential_A": [[-4.18, 5.96, 6.9], [-2.09, 7.39, 6.96], [-4.18, 8.95, 6.6], [-2.09, 8.87, 8.8], [-4.18, 10.4, 8.86], [-2.09, 5.91, 8.93], [-4.18, 5.93, 10.99], [-2.09, 7.4, 11.0], [-4.18, 8.88, 10.94], [-2.09, 8.87, 13.06], [-4.18, 10.34, 13.06], [-6.27, 5.91, 13.06], [-4.18, 5.91, 15.15], [-2.09, 7.39, 15.15], [-4.18, 8.87, 15.15], [-2.09, 8.87, 17.24], [-4.18, 10.34, 17.24], [-2.09, 5.91, 17.24], [-4.18, 5.91, 19.33], [-2.09, 7.39, 19.33], [-4.18, 8.87, 19.33], [-2.09, 8.87, 21.42], [-4.18, 10.34, 21.42], [-2.09, 5.91, 21.42], [-4.2, 5.91, 23.54], [-2.1, 7.39, 23.52], [-4.17, 8.85, 23.49], [-2.1, 8.84, 25.58], [-4.16, 10.28, 25.6], [-2.1, 5.9, 25.64], [-4.21, 5.91, 27.94], [-1.94, 7.07, 27.85], [-4.0, 8.76, 27.79], [-0.0, 0.05, 6.9], [-6.27, 7.39, 6.96], [-0.0, 3.04, 6.6], [2.09, 2.96, 8.8], [0.0, 4.49, 8.86], [-6.27, 5.91, 8.93], [0.0, 0.02, 10.99], [-6.27, 7.4, 11.0], [-0.0, 2.97, 10.94], [2.09, 2.96, 13.06], [0.0, 4.43, 13.06], [2.09, 5.91, 13.06], [-8.36, 5.91, 15.15], [-6.27, 7.39, 15.15], [0.0, 2.96, 15.15], [2.09, 2.96, 17.24], [0.0, 4.43, 17.24], [-6.27, 5.91, 17.24], [0.0, 0.0, 19.33], [-6.27, 7.39, 19.33], [0.0, 2.96, 19.33], [-6.27, 8.87, 21.42], [0.0, 4.43, 21.42], [-6.27, 5.91, 21.42], [-8.33, 5.89, 23.53], [-6.26, 7.37, 23.57], [0.02, 2.93, 23.47], [-6.19, 8.85, 25.6], [0.01, 4.4, 25.5], [-6.28, 5.93, 25.78], [4.01, 5.7, 27.78], [-6.25, 7.37, 28.09], [-0.03, 2.71, 27.36], [-0.0, 5.96, 6.9], [-2.09, 1.48, 6.96], [-4.18, 3.04, 6.6], [-2.09, 2.96, 8.8], [-4.18, 4.49, 8.86], [2.09, 5.91, 8.93], [0.0, 5.93, 10.99], [-2.09, 1.49, 11.0], [-4.18, 2.97, 10.94], [-2.09, 2.96, 13.06], [-4.18, 4.43, 13.06], [-2.09, 5.91, 13.06], [0.0, 5.91, 15.15], [-2.09, 1.48, 15.15], [-4.18, 2.96, 15.15], [-2.09, 2.96, 17.24], [-4.18, 4.43, 17.24], [2.09, 5.91, 17.24], [0.0, 5.91, 19.33], [-2.09, 1.48, 19.33], [-4.18, 2.96, 19.33], [-2.09, 2.96, 21.42], [-4.18, 4.43, 21.42], [2.09, 5.91, 21.42], [-0.02, 5.9, 23.49], [2.09, 7.39, 23.48], [-0.02, 8.86, 23.47], [-2.13, 2.96, 25.48], [-4.22, 4.47, 25.53], [2.08, 5.88, 25.54], [0.06, 5.6, 27.65], [2.05, 7.22, 27.65], [-4.18, 3.04, 27.52], [-5.96, 5.34, 43.8], [-2.34, 2.76, 43.49], [-4.25, 10.78, 43.14], [-4.12, 4.04, 42.37], [2.05, 6.32, 42.53], [-2.44, 9.5, 42.02], [0.39, 0.84, 41.4], [-1.83, 2.41, 40.76], [-0.29, 7.97, 40.69], [-5.26, 4.84, 40.04], [-3.73, 10.41, 39.93], [2.41, 6.06, 39.36], [-3.1, 3.31, 38.71], [-7.68, 6.56, 38.34], [-1.47, 8.81, 38.24], [-1.24, 1.99, 37.41], [-3.38, 10.16, 37.31], [0.41, 7.48, 36.96], [-5.09, 4.73, 36.29], [-7.3, 6.27, 35.68], [2.6, 5.94, 35.61], [-2.35, 2.78, 34.97], [-0.81, 8.35, 34.89], [-3.03, 9.91, 34.26], [-0.17, 1.25, 33.63], [-4.75, 4.49, 33.27], [1.46, 6.74, 33.19], [-6.65, 5.85, 32.34], [-0.47, 8.1, 32.3], [3.34, 5.4, 31.91], [-2.16, 2.64, 31.24], [-4.34, 4.23, 30.55], [-2.75, 9.77, 30.59], [-7.74, 6.69, 30.04], [2.05, 6.28, 29.91], [-0.12, 7.57, 29.6], [-3.87, 8.29, 43.8], [-0.25, 5.72, 43.49], [-6.34, 7.82, 43.14], [-2.04, 6.99, 42.37], [-0.04, 3.36, 42.53], [-4.53, 6.54, 42.02], [2.48, 3.8, 41.4], [0.26, 5.36, 40.76], [-2.38, 5.02, 40.69], [-3.17, 7.8, 40.04], [-5.82, 7.45, 39.93], [0.32, 3.1, 39.36], [-1.01, 6.27, 38.71], [-5.59, 9.51, 38.34], [-3.55, 5.85, 38.24], [0.85, 4.95, 37.41], [-5.47, 7.2, 37.31], [-1.68, 4.52, 36.96], [-3.0, 7.69, 36.29], [-5.21, 9.23, 35.68], [0.51, 2.98, 35.61], [-0.26, 5.73, 34.97], [-2.9, 5.39, 34.89], [-5.12, 6.97, 34.26], [1.91, 4.21, 33.64], [-2.69, 7.44, 33.28], [-0.64, 3.77, 33.19], [-4.6, 8.79, 32.28], [-2.56, 5.13, 32.25], [1.24, 2.5, 31.9], [-0.09, 5.58, 31.33], [-2.38, 7.19, 30.69], [-5.01, 6.79, 30.41], [2.58, 3.77, 29.86], [-0.03, 3.43, 29.89], [-2.06, 4.97, 29.3]], "relaxed_positions_A": [[-4.18, 5.96, 6.9], [-2.09, 7.39, 6.96], [-4.18, 8.95, 6.6], [-2.09, 8.87, 8.8], [-4.18, 10.4, 8.86], [-2.09, 5.91, 8.93], [-4.18, 5.93, 10.99], [-2.09, 7.4, 11.0], [-4.18, 8.88, 10.94], [-2.09, 8.87, 13.06], [-4.18, 10.34, 13.06], [-6.27, 5.91, 13.06], [-4.18, 5.91, 15.15], [-2.09, 7.39, 15.15], [-4.18, 8.87, 15.15], [-2.09, 8.87, 17.24], [-4.18, 10.34, 17.24], [-2.09, 5.91, 17.24], [-4.18, 5.91, 19.33], [-2.09, 7.39, 19.33], [-4.18, 8.87, 19.33], [-2.09, 8.87, 21.42], [-4.18, 10.34, 21.42], [-2.09, 5.91, 21.42], [-4.2, 5.9, 23.54], [-2.09, 7.38, 23.53], [-4.17, 8.84, 23.5], [-2.08, 8.83, 25.61], [-4.17, 10.26, 25.62], [-2.11, 5.88, 25.64], [-4.24, 5.98, 27.99], [-1.92, 7.13, 27.81], [-4.0, 8.81, 27.77], [-0.0, 0.05, 6.9], [-6.27, 7.39, 6.96], [-0.0, 3.04, 6.6], [2.09, 2.96, 8.8], [0.0, 4.49, 8.86], [-6.27, 5.91, 8.93], [0.0, 0.02, 10.99], [-6.27, 7.4, 11.0], [-0.0, 2.97, 10.94], [2.09, 2.96, 13.06], [0.0, 4.43, 13.06], [2.09, 5.91, 13.06], [-8.36, 5.91, 15.15], [-6.27, 7.39, 15.15], [0.0, 2.96, 15.15], [2.09, 2.96, 17.24], [0.0, 4.43, 17.24], [-6.27, 5.91, 17.24], [0.0, 0.0, 19.33], [-6.27, 7.39, 19.33], [0.0, 2.96, 19.33], [-6.27, 8.87, 21.42], [0.0, 4.43, 21.42], [-6.27, 5.91, 21.42], [-8.31, 5.88, 23.52], [-6.26, 7.35, 23.58], [0.03, 2.92, 23.47], [-6.19, 8.87, 25.62], [0.04, 4.4, 25.5], [-6.3, 5.92, 25.8], [3.92, 5.74, 27.84], [-6.27, 7.46, 28.05], [-0.04, 2.8, 27.39], [-0.0, 5.96, 6.9], [-2.09, 1.48, 6.96], [-4.18, 3.04, 6.6], [-2.09, 2.96, 8.8], [-4.18, 4.49, 8.86], [2.09, 5.91, 8.93], [0.0, 5.93, 10.99], [-2.09, 1.49, 11.0], [-4.18, 2.97, 10.94], [-2.09, 2.96, 13.06], [-4.18, 4.43, 13.06], [-2.09, 5.91, 13.06], [0.0, 5.91, 15.15], [-2.09, 1.48, 15.15], [-4.18, 2.96, 15.15], [-2.09, 2.96, 17.24], [-4.18, 4.43, 17.24], [2.09, 5.91, 17.24], [0.0, 5.91, 19.33], [-2.09, 1.48, 19.33], [-4.18, 2.96, 19.33], [-2.09, 2.96, 21.42], [-4.18, 4.43, 21.42], [2.09, 5.91, 21.42], [-0.02, 5.89, 23.48], [2.09, 7.39, 23.48], [-0.03, 8.86, 23.48], [-2.12, 2.96, 25.48], [-4.23, 4.46, 25.57], [2.12, 5.88, 25.49], [0.13, 5.75, 27.63], [2.08, 7.27, 27.56], [-4.12, 3.05, 27.57], [-6.07, 5.44, 43.85], [-2.45, 2.87, 43.55], [-4.36, 10.88, 43.2], [-4.23, 4.15, 42.43], [1.94, 6.42, 42.59], [-2.54, 9.6, 42.07], [0.28, 0.95, 41.45], [-1.93, 2.51, 40.81], [-0.39, 8.08, 40.75], [-5.37, 4.95, 40.09], [-3.84, 10.51, 39.99], [2.31, 6.17, 39.42], [-3.21, 3.42, 38.76], [-7.79, 6.66, 38.39], [-1.57, 8.91, 38.29], [-1.35, 2.1, 37.46], [-3.49, 10.26, 37.36], [0.3, 7.58, 37.01], [-5.2, 4.84, 36.34], [-7.4, 6.38, 35.73], [2.5, 6.04, 35.66], [-2.46, 2.88, 35.02], [-0.92, 8.45, 34.94], [-3.11, 10.01, 34.33], [-0.26, 1.34, 33.67], [-4.84, 4.59, 33.28], [1.38, 6.83, 33.23], [-6.73, 5.94, 32.35], [-0.55, 8.18, 32.34], [3.25, 5.51, 31.92], [-2.22, 2.73, 31.23], [-4.38, 4.31, 30.52], [-2.83, 9.89, 30.56], [-7.74, 6.75, 30.02], [1.96, 6.36, 29.92], [-0.25, 7.58, 29.68], [-3.98, 8.4, 43.85], [-0.36, 5.83, 43.55], [-6.45, 7.93, 43.2], [-2.14, 7.1, 42.43], [-0.15, 3.47, 42.59], [-4.63, 6.65, 42.07], [2.37, 3.9, 41.45], [0.16, 5.47, 40.81], [-2.48, 5.12, 40.75], [-3.28, 7.9, 40.09], [-5.93, 7.56, 39.99], [0.22, 3.21, 39.42], [-1.12, 6.37, 38.76], [-5.7, 9.62, 38.39], [-3.66, 5.96, 38.29], [0.74, 5.05, 37.46], [-5.58, 7.31, 37.36], [-1.79, 4.63, 37.01], [-3.11, 7.79, 36.34], [-5.31, 9.33, 35.73], [0.41, 3.09, 35.66], [-0.37, 5.84, 35.02], [-3.01, 5.5, 34.94], [-5.2, 7.06, 34.32], [1.84, 4.3, 33.67], [-2.78, 7.54, 33.32], [-0.72, 3.86, 33.23], [-4.65, 8.89, 32.29], [-2.63, 5.21, 32.29], [1.17, 2.58, 31.93], [-0.13, 5.63, 31.39], [-2.47, 7.26, 30.73], [-5.06, 6.88, 30.44], [2.56, 3.87, 29.89], [-0.03, 3.53, 29.9], [-2.02, 5.12, 29.35]], "largest_force_eV_per_A": 0.04}, "notes_on_the_results": {"warnings": ["The slab of NbFeSb carries a field, by which its levels are put 0.27 eV lower at the interface than in its middle. The values are less sure for that.", "Alone, the slab of NbFeSb has states deep in its gap, as a face that isn't fully reconstructed does. Its bare levels, the dipole and the work may therefore be far from a real surface's."]}, "run_times": ["structure search with the learned potential PET-MAD and D3 (171 atoms): 250 s on 16 vCPUs (AMD EPYC).", "r²SCAN+rVV10 potentials and edges of a bulk crystal in our DFT code (3 atoms): 3 s on 16 vCPUs (AMD EPYC).", "HSE06 band edges of a bulk crystal in our DFT code (3 atoms): 11 s on 16 vCPUs (AMD EPYC).", "r²SCAN+rVV10 relaxation of a slab in our DFT code, 7 runs (72 to 171 atoms): 53 to 1,528 s each on 16 vCPUs (AMD EPYC, Intel Xeon).", "r²SCAN+rVV10 single point of a slab in our DFT code, 3 runs (171 atoms): 367 to 460 s each on 60 vCPUs (AMD EPYC).", "r²SCAN+rVV10 single point of a slab in our DFT code, 4 runs (72 to 99 atoms): 107 to 261 s each on 16 vCPUs (AMD EPYC, Intel Xeon)."]}